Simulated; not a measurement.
{"series": "Reactions of CoCl2 in the gas: exchange at Co–Cl", "what_changes": "the other molecule", "about": "These values are gathered from the members' own records, and the series may have further members that aren't given here. A pair of members is compared in the methods that have both. The methods disagree on it if two put it in opposite orders, each by more than any stated margin, and it's otherwise too close to tell if one is within that margin. Signs are counted likewise. A percentage is null where the mean size is within the margin. Agreement between methods doesn't show that they're right.", "quantities": [{"quantity": "the reaction's enthalpy at 298 K, in kJ/mol", "methods_and_checks": ["Single points in def2-TZVPD in PySCF, on ωB97X-D3(BJ) structures (or in a few cases ωB97X-V's) that the learned potential OrbMol-v2 proposed, with harmonic thermal terms. Each is one reaction of free molecules in the gas, which was listed by rule, and the pair may react faster in another way. Against measurements on small molecules, ωB97M-V missed three of our five marks. Its reaction enthalpies are off by 7 kJ/mol on average (8%) in 27 cases with no transition metal, which passed, and by 20 (24%) in 14 with one, which missed. Its 16 rates of abstraction are off threefold on average, which passed. Its 12 other rates are off twentyfold, and their changes between like cases by 106%, which missed. The worst are its only two of transition metals: Ti(NMe2)4 with NH3 is ten million times too slow, for no known reason, and Fe(CO)4 with H2, which changes spin, 20,000 times too fast. Its 20 activation energies are off by 7 kJ/mol (42%), which missed. In that order CCSD(T), which lacks that Ti case, is off by 6%, 16%, elevenfold, eightfold and 21%. Four more cases have no calculated rate. Nearly all the rates are of silanes and germanes, and none is of Mo, W, Ru, Rh or Ir, nor of an exchange between centres, a silylation, an addition to an oxo or a transfer of O."], "members": [{"member": "CoCl2 + (CH3)2NNH2 → Co(CH3N(CH3)NH)Cl + HCl (CoCl2 as a quartet) (Co(CH3N(CH3)NH)Cl as a quartet)", "note": "Its own record has doubts.", "ωB97M-V": 62.7, "PW6B95-D3(BJ)": 61.1, "PBE0-D3(BJ)": 60.8, "r²SCAN-D4": 46.9}, {"member": "CoCl2 + (CH3)3CNH2 → Co((CH3)3CNH)Cl + HCl (CoCl2 as a quartet) (Co((CH3)3CNH)Cl as a quartet)", "note": "Its own record has doubts.", "ωB97M-V": 82.8, "PW6B95-D3(BJ)": 76.6, "PBE0-D3(BJ)": 74.3, "r²SCAN-D4": 68.9}, {"member": "CoCl2 + Al(C2H5)3 → Co(C2H5)Cl + Al(C2H5)2Cl (CoCl2 as a quartet) (Co(C2H5)Cl as a quartet)", "note": "Its own record has doubts.", "ωB97M-V": -6.2, "PW6B95-D3(BJ)": -11.3, "PBE0-D3(BJ)": -14.4, "r²SCAN-D4": -13.2}, {"member": "CoCl2 + Al(CH3)3 → Co(CH3)Cl + Al(CH3)2Cl (CoCl2 as a quartet) (Co(CH3)Cl as a quartet)", "note": "Its own record has doubts.", "ωB97M-V": -5.2, "PW6B95-D3(BJ)": -7.3, "PBE0-D3(BJ)": -10.9, "r²SCAN-D4": -3.4}, {"member": "CoCl2 + Al(N(CH3)2)3 → Co(N(CH3)2)Cl + Al(N(CH3)2)2Cl (CoCl2 as a quartet) (Co(N(CH3)2)Cl as a quartet)", "note": "Its own record has doubts.", "ωB97M-V": 6.5, "PW6B95-D3(BJ)": -3.9, "PBE0-D3(BJ)": -9.1, "r²SCAN-D4": -17.2}, {"member": "CoCl2 + AlH(CH3)2 → CoHCl + Al(CH3)2Cl (CoCl2 as a quartet) (CoHCl as a quartet)", "note": "Its own record has doubts.", "ωB97M-V": -16.5, "PW6B95-D3(BJ)": -15.2, "PBE0-D3(BJ)": -18.8, "r²SCAN-D4": -8.7}, {"member": "CoCl2 + AlH3 → CoHCl + AlH2Cl (CoCl2 as a quartet) (CoHCl as a quartet)", "note": "Its own record has doubts.", "ωB97M-V": -7.1, "PW6B95-D3(BJ)": -6.1, "PBE0-D3(BJ)": -9.3, "r²SCAN-D4": 0.3}, {"member": "CoCl2 + AlI3 → CoClI + AlClI2 (CoCl2 as a quartet) (CoClI as a quartet)", "note": "Its own record has doubts.", "ωB97M-V": -24.8, "PW6B95-D3(BJ)": -25.2, "PBE0-D3(BJ)": -23.6, "r²SCAN-D4": -28.2}, {"member": "CoCl2 + BH3 → CoHCl + BH2Cl (CoCl2 as a quartet) (CoHCl as a quartet)", "ωB97M-V": 57.1, "PW6B95-D3(BJ)": 55.6, "PBE0-D3(BJ)": 51.0, "r²SCAN-D4": 64.3}, {"member": "CoCl2 + CH3CH(CH3)OH → Co(CH3CH(CH3)O)Cl + HCl (CoCl2 as a quartet) (Co(CH3CH(CH3)O)Cl as a quartet)", "ωB97M-V": 57.6, "PW6B95-D3(BJ)": 57.3, "PBE0-D3(BJ)": 57.2, "r²SCAN-D4": 43.6}, {"member": "CoCl2 + CH3OH → Co(CH3O)Cl + HCl (CoCl2 as a quartet) (Co(CH3O)Cl as a quartet)", "note": "Its own record has doubts.", "ωB97M-V": 60.5, "PW6B95-D3(BJ)": 59.8, "PBE0-D3(BJ)": 60.9, "r²SCAN-D4": 46.9}, {"member": "CoCl2 + H2O2 → Co(OOH)Cl + HCl (CoCl2 as a quartet) (Co(OOH)Cl as a quartet)", "ωB97M-V": 49.7, "PW6B95-D3(BJ)": 49.1, "PBE0-D3(BJ)": 52.0, "r²SCAN-D4": 34.9}, {"member": "CoCl2 + HCOOH → Co(HCOO)Cl + HCl (CoCl2 as a quartet) (Co(HCOO)Cl as a quartet)", "note": "Its own record has doubts.", "ωB97M-V": 3.1, "PW6B95-D3(BJ)": 0.1, "PBE0-D3(BJ)": 4.3, "r²SCAN-D4": 8.8}, {"member": "CoCl2 + HI → CoClI + HCl (CoCl2 as a quartet) (CoClI as a quartet)", "ωB97M-V": -12.7, "PW6B95-D3(BJ)": -17.2, "PBE0-D3(BJ)": -18.0, "r²SCAN-D4": -16.3}, {"member": "CoCl2 + HN(CH3)2 → Co(N(CH3)2)Cl + HCl (CoCl2 as a quartet) (Co(N(CH3)2)Cl as a quartet)", "note": "Its own record has doubts.", "ωB97M-V": 87.2, "PW6B95-D3(BJ)": 78.2, "PBE0-D3(BJ)": 74.6, "r²SCAN-D4": 65.3}, {"member": "CoCl2 + N2H4 → Co(NH2NH)Cl + HCl (CoCl2 as a quartet) (Co(NH2NH)Cl as a quartet)", "note": "Its own record has doubts.", "ωB97M-V": 67.9, "PW6B95-D3(BJ)": 67.2, "PBE0-D3(BJ)": 67.1, "r²SCAN-D4": 55.1}, {"member": "CoCl2 + Si2Cl6 → Co(SiCl3)Cl + SiCl4 (CoCl2 as a quartet) (Co(SiCl3)Cl as a quartet)", "note": "Its own record has doubts.", "ωB97M-V": 42.6, "PW6B95-D3(BJ)": 45.1, "PBE0-D3(BJ)": 44.7, "r²SCAN-D4": 50.1}, {"member": "CoCl2 + Si2H6 → Co(SiH3)Cl + SiH3Cl (CoCl2 as a quartet) (Co(SiH3)Cl as a quartet)", "ωB97M-V": 50.0, "PW6B95-D3(BJ)": 53.3, "PBE0-D3(BJ)": 52.6, "r²SCAN-D4": 63.1}, {"member": "CoCl2 + Si2H6 → CoHCl + SiH3SiH2Cl (CoCl2 as a quartet) (CoHCl as a quartet)", "ωB97M-V": 70.2, "PW6B95-D3(BJ)": 72.0, "PBE0-D3(BJ)": 68.2, "r²SCAN-D4": 81.8}, {"member": "CoCl2 + SiH(CH3)3 → CoHCl + SiCl(CH3)3 (CoCl2 as a quartet) (CoHCl as a quartet)", "ωB97M-V": 40.1, "PW6B95-D3(BJ)": 43.8, "PBE0-D3(BJ)": 38.7, "r²SCAN-D4": 51.2}, {"member": "CoCl2 + SiH2Cl2 → Co(SiHCl2)Cl + HCl (CoCl2 as a quartet) (Co(SiHCl2)Cl as a quartet)", "note": "Its own record has doubts.", "ωB97M-V": 142.2, "PW6B95-D3(BJ)": 131.5, "PBE0-D3(BJ)": 129.3, "r²SCAN-D4": 131.7}, {"member": "CoCl2 + SiH2Cl2 → CoHCl + SiHCl3 (CoCl2 as a quartet) (CoHCl as a quartet)", "ωB97M-V": 61.1, "PW6B95-D3(BJ)": 63.7, "PBE0-D3(BJ)": 59.4, "r²SCAN-D4": 71.2}, {"member": "CoCl2 + SiH2I2 → CoClI + SiH2ClI (CoCl2 as a quartet) (CoClI as a quartet)", "ωB97M-V": -28.3, "PW6B95-D3(BJ)": -29.2, "PBE0-D3(BJ)": -27.1, "r²SCAN-D4": -30.5}, {"member": "CoCl2 + SiH3N(CH3)2 → Co(N(CH3)2)Cl + SiH3Cl (CoCl2 as a quartet) (Co(N(CH3)2)Cl as a quartet)", "ωB97M-V": 47.6, "PW6B95-D3(BJ)": 36.0, "PBE0-D3(BJ)": 32.5, "r²SCAN-D4": 23.0}, {"member": "CoCl2 + SiH4 → Co(SiH3)Cl + HCl (CoCl2 as a quartet) (Co(SiH3)Cl as a quartet)", "ωB97M-V": 142.9, "PW6B95-D3(BJ)": 140.2, "PBE0-D3(BJ)": 130.5, "r²SCAN-D4": 148.6}, {"member": "CoCl2 + SiHCl3 → Co(SiCl3)Cl + HCl (CoCl2 as a quartet) (Co(SiCl3)Cl as a quartet)", "note": "Its own record has doubts.", "ωB97M-V": 137.7, "PW6B95-D3(BJ)": 132.1, "PBE0-D3(BJ)": 123.7, "r²SCAN-D4": 139.5}, {"member": "CoCl2 + Zn(C2H5)2 → Co(C2H5)Cl + Zn(C2H5)Cl (CoCl2 as a quartet) (Co(C2H5)Cl as a quartet)", "note": "Its own record has doubts.", "ωB97M-V": 6.3, "PW6B95-D3(BJ)": 0.9, "PBE0-D3(BJ)": -2.7, "r²SCAN-D4": 1.5}], "agreement": {"margin": 4.0, "all methods": {"on_each_member's_sign": {"agree": 22, "disagree": 1, "too_close_to_tell": 4}, "on_each_pair's_order": {"agree": 292, "disagree": 25, "too_close_to_tell": 34}}, "PW6B95-D3(BJ) against ωB97M-V": {"on_each_member's_sign": {"agree": 24, "disagree": 0, "too_close_to_tell": 3}, "on_each_pair's_order": {"agree": 317, "disagree": 2, "too_close_to_tell": 32}, "mean_difference": -2.47, "mean_absolute_difference_as_percent_of_the_mean_size": 7.2, "mean_absolute_difference_in_changes_between_members_as_percent_of_their_mean_size": 8.8}, "PBE0-D3(BJ) against ωB97M-V": {"on_each_member's_sign": {"agree": 24, "disagree": 1, "too_close_to_tell": 2}, "on_each_pair's_order": {"agree": 320, "disagree": 2, "too_close_to_tell": 29}, "mean_difference": -4.71, "mean_absolute_difference_as_percent_of_the_mean_size": 10.8, "mean_absolute_difference_in_changes_between_members_as_percent_of_their_mean_size": 12.1}, "r²SCAN-D4 against ωB97M-V": {"on_each_member's_sign": {"agree": 22, "disagree": 1, "too_close_to_tell": 4}, "on_each_pair's_order": {"agree": 293, "disagree": 23, "too_close_to_tell": 35}, "mean_difference": -3.55, "mean_absolute_difference_as_percent_of_the_mean_size": 20.2, "mean_absolute_difference_in_changes_between_members_as_percent_of_their_mean_size": 24.3}}}, {"quantity": "the enthalpy of the fastest path's highest saddle over the free reactants at 298 K, in kJ/mol", "methods_and_checks": ["Single points in def2-TZVPD in PySCF, on ωB97X-D3(BJ) structures (or in a few cases ωB97X-V's) that the learned potential OrbMol-v2 proposed, with harmonic thermal terms. Each is one reaction of free molecules in the gas, which was listed by rule, and the pair may react faster in another way. Against measurements on small molecules, ωB97M-V missed three of our five marks. Its reaction enthalpies are off by 7 kJ/mol on average (8%) in 27 cases with no transition metal, which passed, and by 20 (24%) in 14 with one, which missed. Its 16 rates of abstraction are off threefold on average, which passed. Its 12 other rates are off twentyfold, and their changes between like cases by 106%, which missed. The worst are its only two of transition metals: Ti(NMe2)4 with NH3 is ten million times too slow, for no known reason, and Fe(CO)4 with H2, which changes spin, 20,000 times too fast. Its 20 activation energies are off by 7 kJ/mol (42%), which missed. In that order CCSD(T), which lacks that Ti case, is off by 6%, 16%, elevenfold, eightfold and 21%. Four more cases have no calculated rate. Nearly all the rates are of silanes and germanes, and none is of Mo, W, Ru, Rh or Ir, nor of an exchange between centres, a silylation, an addition to an oxo or a transfer of O."], "members": [{"member": "CoCl2 + Al(N(CH3)2)3 → Co(N(CH3)2)Cl + Al(N(CH3)2)2Cl (CoCl2 as a quartet) (Co(N(CH3)2)Cl as a quartet)", "note": "Its own record has doubts.", "ωB97M-V": -102.0, "PW6B95-D3(BJ)": -100.8, "PBE0-D3(BJ)": -106.9, "r²SCAN-D4": -110.8}, {"member": "CoCl2 + HCOOH → Co(HCOO)Cl + HCl (CoCl2 as a quartet) (Co(HCOO)Cl as a quartet)", "note": "Its own record has doubts.", "ωB97M-V": -22.9, "PW6B95-D3(BJ)": -23.2, "PBE0-D3(BJ)": -26.0, "r²SCAN-D4": -31.4}, {"member": "CoCl2 + Si2H6 → Co(SiH3)Cl + SiH3Cl (CoCl2 as a quartet) (Co(SiH3)Cl as a quartet)", "ωB97M-V": 79.3, "PW6B95-D3(BJ)": 63.2, "PBE0-D3(BJ)": 62.0, "r²SCAN-D4": 41.9}, {"member": "CoCl2 + Si2H6 → CoHCl + SiH3SiH2Cl (CoCl2 as a quartet) (CoHCl as a quartet)", "ωB97M-V": 55.1, "PW6B95-D3(BJ)": 37.5, "PBE0-D3(BJ)": 36.9, "r²SCAN-D4": 30.8}, {"member": "CoCl2 + SiH(CH3)3 → CoHCl + SiCl(CH3)3 (CoCl2 as a quartet) (CoHCl as a quartet)", "ωB97M-V": 45.8, "PW6B95-D3(BJ)": 43.2, "PBE0-D3(BJ)": 36.7, "r²SCAN-D4": 33.1}, {"member": "CoCl2 + SiH2Cl2 → Co(SiHCl2)Cl + HCl (CoCl2 as a quartet) (Co(SiHCl2)Cl as a quartet)", "note": "Its own record has doubts.", "ωB97M-V": 125.0, "PW6B95-D3(BJ)": 124.3, "PBE0-D3(BJ)": 124.3, "r²SCAN-D4": 134.5}, {"member": "CoCl2 + SiH2Cl2 → CoHCl + SiHCl3 (CoCl2 as a quartet) (CoHCl as a quartet)", "ωB97M-V": 51.7, "PW6B95-D3(BJ)": 38.2, "PBE0-D3(BJ)": 39.2, "r²SCAN-D4": 36.8}, {"member": "CoCl2 + SiH2I2 → CoClI + SiH2ClI (CoCl2 as a quartet) (CoClI as a quartet)", "ωB97M-V": 12.7, "PW6B95-D3(BJ)": -7.3, "PBE0-D3(BJ)": 0.2, "r²SCAN-D4": 6.2}, {"member": "CoCl2 + SiH4 → Co(SiH3)Cl + HCl (CoCl2 as a quartet) (Co(SiH3)Cl as a quartet)", "ωB97M-V": 133.5, "PW6B95-D3(BJ)": 121.1, "PBE0-D3(BJ)": 105.7, "r²SCAN-D4": 101.9}, {"member": "CoCl2 + SiHCl3 → Co(SiCl3)Cl + HCl (CoCl2 as a quartet) (Co(SiCl3)Cl as a quartet)", "note": "Its own record has doubts.", "ωB97M-V": 131.8, "PW6B95-D3(BJ)": 115.0, "PBE0-D3(BJ)": 106.2, "r²SCAN-D4": 96.0}], "agreement": {"margin": 4.0, "all methods": {"on_each_member's_sign": {"agree": 9, "disagree": 1}, "on_each_pair's_order": {"agree": 39, "disagree": 4, "too_close_to_tell": 2}}, "PW6B95-D3(BJ) against ωB97M-V": {"on_each_member's_sign": {"agree": 9, "disagree": 1}, "on_each_pair's_order": {"agree": 39, "disagree": 3, "too_close_to_tell": 3}, "mean_difference": -9.88, "mean_absolute_difference_as_percent_of_the_mean_size": 13.3, "mean_absolute_difference_in_changes_between_members_as_percent_of_their_mean_size": 11.2}, "PBE0-D3(BJ) against ωB97M-V": {"on_each_member's_sign": {"agree": 9, "disagree": 0, "too_close_to_tell": 1}, "on_each_pair's_order": {"agree": 39, "disagree": 2, "too_close_to_tell": 4}, "mean_difference": -13.2, "mean_absolute_difference_as_percent_of_the_mean_size": 17.3, "mean_absolute_difference_in_changes_between_members_as_percent_of_their_mean_size": 12.7}, "r²SCAN-D4 against ωB97M-V": {"on_each_member's_sign": {"agree": 10, "disagree": 0}, "on_each_pair's_order": {"agree": 39, "disagree": 2, "too_close_to_tell": 4}, "mean_difference": -17.1, "mean_absolute_difference_as_percent_of_the_mean_size": 25.0, "mean_absolute_difference_in_changes_between_members_as_percent_of_their_mean_size": 20.5}}}]}